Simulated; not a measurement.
{"material": "R-3c Al₂O₃(01-12) on Pmc2₁ AlGaN₂(010) [wurtzite (10-10)]", "family": "junctions of semiconductors and insulators", "design": {"substrate": "AlGaN2", "film": "Al2O3", "fit": 1}, "method": "One abrupt interface between two stoichiometric slabs in vacuum, at 0 K, with the film strained to the substrate. Indices are on the axes of each space group's standard setting. Each crystal was relaxed beforehand in r²SCAN+rVV10 in VASP. The learned potential PET-MAD ranked its faces and endings, and with D3 chose the arrangement, and but for magnetic metals and some other magnets set the film's thinning and inner displacements and each slab's far face, which DFT holds as they are. r²SCAN+rVV10 in our DFT code (PAW, 480 eV, dipole correction) relaxed up to 6 Å on each side of the interface, and the same atoms of each slab alone, for up to three pairs of endings. The values are those of the pair with the highest work of separation less the cost of its two cuts, which is the potential's less what the bare slabs gain in DFT. Band edges are those of the unstrained bulk crystals in HSE06, plus any spin–orbit shift from r²SCAN in VASP, lined up by the atoms' potentials in each slab's middle, and followed to the interface along any field there.", "check_against_measurements": {"summary": "The valence offsets were compared with published measurements on 103 pairs, whatever face was measured, and the conduction offsets on 40, many of them derived from measured gaps. They were 0.91 and 0.93 eV off (root mean square). Half of the valence offsets were within 0.38 eV, but 19 missed by over 1 eV, and the worst by 3.9 eV. Sorted afterwards, those with a face that is said to be made neutral by a partly filled plane, or with a warning of a field, did no better than predicting no change, and those with a gap of over 6 eV were about 1.2 eV off. The work and the dipole are unchecked. About a fifth of the library was added after this comparison: most of its magnets, ordered alloys and semimetals, every crystal of over 24 atoms, and those with Pr, Nd or a noble gas.", "properties": {"valence offset": {"bar": "missed, with a mean error in a change of 0.92 eV, against a bar of 0.35 and 1.76 for predicting no change", "least_change_taken_as_resolved": "0.95 eV"}, "conduction offset": {"bar": "missed, with a mean error in a change of 0.70 eV, against a bar of 0.35 and 1.42 for predicting no change", "least_change_taken_as_resolved": "0.95 eV"}}}, "known_limit": "Our DFT code often warns that a k-mesh, which is shifted off Γ, lacks the crystal's symmetry. For 107 bulk crystals with that warning, the HSE06 gaps were within 0.1 eV of VASP's. Its effect on the slabs is untested.", "warnings": ["Under this face, AlGaN₂'s ordered cell has planes with unlike shares of Ga and Al, where a random alloy's are alike. So its bare levels and the values belong to this ordering and ending, and needn't be the alloy's.", "AlGaN₂ is a small ordered cell, which stands for a crystal whose mixed atoms are usually disordered. Its gap and band edges may differ from a random one's by a few tenths of an eV.", "Nothing tests how far the two crystals would react in time, or whether this interface could be grown. Other faces, endings or oxygen contents can give very different values."], "substrate": {"formula": "AlGaN2", "space_group": "Pmc2_1", "lattice_lengths_A": [3.141, 5.435, 5.088], "face": "(010)", "cells_in_the_ending": 1, "outer_planes_before_relaxing": "GaN, AlN at 0.9 Å, AlN at 2.7 Å", "on_the_relaxed_bare_face": "each element's outermost atom lies at a depth of 0.0 Å for N, 0.2 Å for Ga and 0.8 Å for Al", "hse06_gap_eV": 4.39, "r2scan_rvv10_gap_without_spin_orbit_coupling_eV": 3.55, "spin_orbit_coupling_included": true, "bare_ionisation_energy_eV": 6.84, "bare_electron_affinity_eV": 2.45}, "film": {"formula": "Al2O3", "space_group": "R-3c", "lattice_lengths_A": [4.749, 4.749, 12.952], "face": "(01-12)", "cells_in_the_ending": 1, "outer_planes_before_relaxing": "O₂, Al₂ at 0.4 Å, O₂ at 1.1 Å, Al₂ at 1.8 Å", "on_the_relaxed_bare_face": "each element's outermost atom lies at a depth of 0.0 Å for O and 0.4 Å for Al", "note": "The lattice lengths are the unstrained crystal's, and the bare levels the strained film's.", "hse06_gap_eV": 8.2, "r2scan_rvv10_gap_without_spin_orbit_coupling_eV": 7.18, "spin_orbit_coupling_included": false, "bare_ionisation_energy_eV": 8.25, "bare_electron_affinity_eV": 0.05}, "fit": "2 cells of Al₂O₃(01-12) on 3 of AlGaN₂(010), with [01-1-1] along [001], in 47.9 Å² and 196 atoms; the film is strained by −0.5% and −0.8% in the plane and +0.7% along its normal", "values": {"valence_offset_eV": -1.56, "conduction_offset_eV": 2.25, "work_of_separation_J_per_m2": 1.26, "shortest_distance_across_A": 1.94, "interface_dipole_eV": -0.15, "alignment": "straddling (type I), with the lower conduction edge in AlGaN₂ and the higher valence edge in AlGaN₂"}, "standard_errors": {}, "definitions": {"valence_offset_eV": "The film's valence edge less the substrate's.", "conduction_offset_eV": "The film's conduction edge less the substrate's.", "work_of_separation_J_per_m2": "The energy to part the interface into two relaxed slabs, with the film still strained.", "shortest_distance_across_A": "The shortest distance between an atom of the substrate and one of the film.", "interface_dipole_eV": "How far joining raises the film's levels against the substrate's, from where a common vacuum level puts them."}, "search": ["the learned potential PET-MAD, with D3's dispersion, relaxed 32 placings, and has a work of separation of 1.33 J/m² for this one", "AlGaN₂ ends, before relaxing and in one cell of its face, in GaN, AlN at 0.9 Å, AlN at 2.7 Å", "Al₂O₃ ends, before relaxing and in one cell of its face, in O₂, Al₂ at 0.4 Å, O₂ at 1.1 Å, Al₂ at 1.8 Å", "AlGaN₂'s indices are on its ordered cell's axes, and its (010) is the (10-10) face of its parent wurtzite"], "other_endings": [], "bonding": "shortest distance across 1.94 Å (O–Ga, the film's atom first); contacts within 1.17 times their covalent radii and 0.7 Å of both atoms' shortest: O–Ga 4.2 per nm² at 1.94–2.11 Å, Al–N 4.2 per nm² at 1.99–2.09 Å, Al–Ga 2.1 per nm² at 2.79 Å", "structure": {"cell_A": [[0.0, 5.088, 0.0], [-9.424, 0.0, 0.0], [0.0, 0.0, 51.2]], "symbols": "Ga N Al N N Al N Ga Ga N Al N N Al N Ga Ga N Al N N Al N Ga Ga N Al N N Al N Ga Ga N Al N N Al N Ga Ga N Al N N Al N Ga Ga N Al N N Al N Ga Ga N Al N N Al N Ga Ga N Al N N Al N Ga Ga N Al N N Al N Ga Ga N Al N N Al N Ga Ga N Al N N Al N Ga O O Al Al O O Al Al O O O O Al Al O O Al Al O O O O Al Al O O Al Al O O O O Al Al O O Al Al O O O O Al Al O O Al Al O O O O Al Al O O Al Al O O O O Al Al O O Al Al O O O O Al Al O O Al Al O O O O Al Al O O Al Al O O O O Al Al O O Al Al O O", "substrate_atoms": 96, "positions_from_the_learned_potential_A": [[-6.28, 0.17, 6.92], [-6.28, 1.96, 6.7], [-4.71, 2.53, 7.46], [-4.71, 4.42, 7.57], [-4.71, 1.89, 9.31], [-4.71, 0.01, 9.39], [-6.28, 4.5, 10.22], [-6.28, 2.53, 10.23], [-6.28, 0.0, 12.07], [-6.28, 1.96, 12.1], [-4.71, 2.54, 12.97], [-4.71, 4.43, 13.01], [-4.71, 1.89, 14.74], [-4.71, 0.0, 14.78], [-6.28, 4.51, 15.65], [-6.28, 2.55, 15.68], [-6.28, 0.0, 17.51], [-6.28, 1.96, 17.54], [-4.71, 2.54, 18.41], [-4.71, 4.43, 18.45], [-4.71, 1.89, 20.17], [-4.71, 0.0, 20.21], [-6.28, 4.51, 21.08], [-6.28, 2.55, 21.11], [-6.23, 5.09, 22.93], [-6.25, 1.96, 22.96], [-4.7, 2.55, 23.85], [-4.73, 4.44, 24.02], [-4.73, 1.88, 25.7], [-4.72, 5.08, 25.91], [-6.45, 4.5, 26.65], [-6.34, 2.69, 26.2], [-3.14, 0.17, 6.92], [-3.14, 1.96, 6.7], [-1.57, 2.53, 7.46], [-1.57, 4.42, 7.57], [-1.57, 1.89, 9.31], [-1.57, 0.01, 9.39], [-3.14, 4.5, 10.22], [-3.14, 2.53, 10.23], [-3.14, 0.0, 12.07], [-3.14, 1.96, 12.1], [-1.57, 2.54, 12.97], [-1.57, 4.43, 13.01], [-1.57, 1.89, 14.74], [-1.57, 0.0, 14.78], [-3.14, 4.51, 15.65], [-3.14, 2.55, 15.68], [-3.14, 0.0, 17.51], [-3.14, 1.96, 17.54], [-1.57, 2.54, 18.41], [-1.57, 4.43, 18.45], [-1.57, 1.89, 20.17], [-1.57, 0.0, 20.21], [-3.14, 4.51, 21.08], [-3.14, 2.55, 21.11], [-3.18, 5.08, 22.96], [-3.15, 1.96, 23.0], [-1.57, 2.57, 23.85], [-1.62, 4.45, 23.82], [-1.56, 1.89, 25.69], [-1.56, 5.08, 25.61], [-3.02, 4.51, 26.58], [-3.13, 2.61, 26.51], [-0.0, 0.17, 6.92], [-9.42, 1.96, 6.7], [-7.85, 2.53, 7.46], [-7.85, 4.42, 7.57], [-7.85, 1.89, 9.31], [-7.85, 0.01, 9.39], [-0.0, 4.5, 10.22], [-0.0, 2.53, 10.23], [0.0, 0.0, 12.07], [0.0, 1.96, 12.1], [-7.85, 2.54, 12.97], [-7.85, 4.43, 13.01], [-7.85, 1.89, 14.74], [-7.85, 0.0, 14.78], [0.0, 4.51, 15.65], [0.0, 2.55, 15.68], [0.0, 0.0, 17.51], [0.0, 1.96, 17.54], [-7.85, 2.54, 18.41], [-7.85, 4.43, 18.45], [-7.85, 1.89, 20.17], [-7.85, 0.0, 20.21], [0.0, 4.51, 21.08], [0.0, 2.55, 21.11], [-0.02, 5.08, 22.93], [-0.02, 1.96, 22.97], [-7.85, 2.56, 23.72], [-7.81, 4.43, 23.77], [-7.82, 1.86, 25.48], [-7.87, 0.0, 25.52], [-9.41, 4.46, 26.13], [-9.32, 2.67, 26.35], [-3.55, 2.46, 44.5], [-4.39, 5.01, 44.5], [-5.02, 3.35, 44.09], [-2.92, 0.81, 44.09], [-1.87, 4.43, 43.57], [-1.35, 1.88, 43.57], [-2.77, 3.0, 42.79], [-0.45, 0.45, 42.79], [-4.42, 3.74, 42.35], [-3.52, 1.2, 42.35], [-1.17, 0.37, 41.06], [-2.06, 2.91, 41.06], [-2.79, 1.14, 40.68], [-5.15, 3.69, 40.68], [-4.24, 2.25, 39.97], [-3.7, 4.79, 39.96], [-0.43, 0.81, 39.25], [-2.79, 3.35, 39.25], [-2.07, 1.58, 38.89], [-1.16, 4.12, 38.89], [-3.52, 3.27, 37.54], [-4.42, 0.72, 37.54], [-5.15, 4.04, 37.19], [-2.79, 1.49, 37.19], [-1.88, 0.05, 36.47], [-1.35, 2.6, 36.47], [-2.79, 3.7, 35.75], [-0.44, 1.16, 35.75], [-4.42, 4.47, 35.4], [-3.52, 1.93, 35.4], [-1.16, 1.07, 34.05], [-2.07, 3.62, 34.05], [-2.79, 1.84, 33.69], [-5.15, 4.39, 33.69], [-4.23, 2.95, 32.99], [-3.7, 0.4, 32.99], [-0.44, 1.51, 32.27], [-2.79, 4.06, 32.24], [-2.06, 2.29, 31.88], [-1.16, 4.83, 31.86], [-3.52, 3.97, 30.55], [-4.41, 1.49, 30.63], [-5.17, 4.7, 30.18], [-2.77, 2.25, 30.16], [-1.9, 0.8, 29.35], [-1.39, 3.31, 29.32], [-2.9, 4.5, 28.55], [-0.35, 1.81, 28.94], [-4.5, 0.19, 28.54], [-3.62, 2.65, 28.39], [-8.26, 2.46, 44.5], [-9.1, 5.01, 44.5], [-0.3, 3.35, 44.09], [-7.63, 0.81, 44.09], [-6.58, 4.43, 43.57], [-6.07, 1.88, 43.57], [-7.48, 3.0, 42.79], [-5.17, 0.45, 42.79], [-9.13, 3.74, 42.35], [-8.23, 1.2, 42.35], [-5.88, 0.37, 41.06], [-6.77, 2.91, 41.06], [-7.5, 1.14, 40.68], [-0.43, 3.69, 40.68], [-8.95, 2.25, 39.97], [-8.41, 4.79, 39.96], [-5.15, 0.81, 39.25], [-7.51, 3.35, 39.25], [-6.78, 1.58, 38.89], [-5.87, 4.12, 38.89], [-8.23, 3.27, 37.54], [-9.14, 0.72, 37.54], [-0.44, 4.04, 37.19], [-7.5, 1.49, 37.19], [-6.59, 0.05, 36.47], [-6.06, 2.6, 36.47], [-7.5, 3.7, 35.75], [-5.15, 1.16, 35.75], [-9.14, 4.47, 35.4], [-8.23, 1.93, 35.4], [-5.87, 1.07, 34.05], [-6.78, 3.62, 34.05], [-7.51, 1.84, 33.69], [-0.43, 4.39, 33.69], [-8.95, 2.94, 33.01], [-8.42, 0.4, 32.99], [-5.14, 1.51, 32.28], [-7.52, 4.06, 32.26], [-6.76, 2.28, 31.91], [-5.87, 4.82, 31.89], [-8.23, 3.93, 30.6], [-9.14, 1.5, 30.62], [-0.4, 4.68, 30.13], [-7.51, 2.25, 30.22], [-6.63, 0.82, 29.42], [-6.12, 3.3, 29.36], [-7.48, 4.46, 28.45], [-5.11, 1.81, 28.98], [-9.05, 0.21, 28.56], [-8.37, 2.73, 28.24]], "relaxed_positions_A": [[-6.28, 0.17, 6.92], [-6.28, 1.96, 6.7], [-4.71, 2.53, 7.46], [-4.71, 4.42, 7.57], [-4.71, 1.89, 9.31], [-4.71, 0.01, 9.39], [-6.28, 4.5, 10.22], [-6.28, 2.53, 10.23], [-6.28, 0.0, 12.07], [-6.28, 1.96, 12.1], [-4.71, 2.54, 12.97], [-4.71, 4.43, 13.01], [-4.71, 1.89, 14.74], [-4.71, 0.0, 14.78], [-6.28, 4.51, 15.65], [-6.28, 2.55, 15.68], [-6.28, 0.0, 17.51], [-6.28, 1.96, 17.54], [-4.71, 2.54, 18.41], [-4.71, 4.43, 18.45], [-4.71, 1.89, 20.17], [-4.71, 0.0, 20.21], [-6.28, 4.51, 21.08], [-6.28, 2.55, 21.11], [-6.23, 5.09, 22.94], [-6.24, 1.96, 22.96], [-4.7, 2.55, 23.87], [-4.73, 4.44, 24.03], [-4.74, 1.88, 25.71], [-4.72, 5.07, 25.94], [-6.46, 4.49, 26.66], [-6.36, 2.68, 26.24], [-3.14, 0.17, 6.92], [-3.14, 1.96, 6.7], [-1.57, 2.53, 7.46], [-1.57, 4.42, 7.57], [-1.57, 1.89, 9.31], [-1.57, 0.01, 9.39], [-3.14, 4.5, 10.22], [-3.14, 2.53, 10.23], [-3.14, 0.0, 12.07], [-3.14, 1.96, 12.1], [-1.57, 2.54, 12.97], [-1.57, 4.43, 13.01], [-1.57, 1.89, 14.74], [-1.57, 0.0, 14.78], [-3.14, 4.51, 15.65], [-3.14, 2.55, 15.68], [-3.14, 0.0, 17.51], [-3.14, 1.96, 17.54], [-1.57, 2.54, 18.41], [-1.57, 4.43, 18.45], [-1.57, 1.89, 20.17], [-1.57, 0.0, 20.21], [-3.14, 4.51, 21.08], [-3.14, 2.55, 21.11], [-3.19, 5.08, 22.97], [-3.15, 1.96, 23.0], [-1.57, 2.56, 23.86], [-1.62, 4.44, 23.82], [-1.56, 1.88, 25.69], [-1.56, 5.07, 25.62], [-3.02, 4.5, 26.59], [-3.13, 2.59, 26.53], [-0.0, 0.17, 6.92], [-9.42, 1.96, 6.7], [-7.85, 2.53, 7.46], [-7.85, 4.42, 7.57], [-7.85, 1.89, 9.31], [-7.85, 0.01, 9.39], [-0.0, 4.5, 10.22], [-0.0, 2.53, 10.23], [0.0, 0.0, 12.07], [0.0, 1.96, 12.1], [-7.85, 2.54, 12.97], [-7.85, 4.43, 13.01], [-7.85, 1.89, 14.74], [-7.85, 0.0, 14.78], [0.0, 4.51, 15.65], [0.0, 2.55, 15.68], [0.0, 0.0, 17.51], [0.0, 1.96, 17.54], [-7.85, 2.54, 18.41], [-7.85, 4.43, 18.45], [-7.85, 1.89, 20.17], [-7.85, 0.0, 20.21], [0.0, 4.51, 21.08], [0.0, 2.55, 21.11], [-0.02, 5.08, 22.94], [-0.02, 1.95, 22.96], [-7.85, 2.55, 23.73], [-7.81, 4.42, 23.76], [-7.82, 1.85, 25.47], [-7.87, -0.01, 25.53], [-9.41, 4.45, 26.13], [-9.31, 2.67, 26.35], [-3.54, 2.46, 44.52], [-4.38, 5.0, 44.52], [-5.01, 3.34, 44.11], [-2.91, 0.8, 44.11], [-1.86, 4.42, 43.59], [-1.35, 1.88, 43.59], [-2.76, 2.99, 42.81], [-0.44, 0.44, 42.81], [-4.41, 3.73, 42.37], [-3.51, 1.19, 42.37], [-1.16, 0.36, 41.08], [-2.05, 2.9, 41.08], [-2.78, 1.13, 40.7], [-5.14, 3.68, 40.7], [-4.23, 2.24, 39.99], [-3.69, 4.78, 39.99], [-0.42, 0.8, 39.27], [-2.78, 3.34, 39.27], [-2.06, 1.57, 38.91], [-1.15, 4.11, 38.91], [-3.51, 3.26, 37.56], [-4.42, 0.71, 37.56], [-5.14, 4.03, 37.21], [-2.78, 1.48, 37.21], [-1.87, 0.04, 36.49], [-1.34, 2.59, 36.49], [-2.78, 3.69, 35.77], [-0.43, 1.15, 35.77], [-4.41, 4.47, 35.42], [-3.51, 1.92, 35.42], [-1.15, 1.06, 34.07], [-2.06, 3.61, 34.07], [-2.78, 1.83, 33.71], [-5.14, 4.38, 33.71], [-4.22, 2.95, 33.01], [-3.69, 0.4, 33.0], [-0.43, 1.5, 32.3], [-2.78, 4.05, 32.26], [-2.05, 2.28, 31.9], [-1.15, 4.82, 31.88], [-3.51, 3.97, 30.56], [-4.4, 1.48, 30.65], [-5.16, 4.7, 30.2], [-2.76, 2.24, 30.18], [-1.89, 0.79, 29.37], [-1.37, 3.3, 29.34], [-2.9, 4.49, 28.58], [-0.34, 1.8, 28.96], [-4.49, 0.18, 28.56], [-3.6, 2.64, 28.4], [-8.25, 2.46, 44.52], [-9.09, 5.0, 44.52], [-0.29, 3.34, 44.11], [-7.62, 0.8, 44.11], [-6.57, 4.42, 43.59], [-6.06, 1.88, 43.59], [-7.48, 2.99, 42.81], [-5.16, 0.44, 42.81], [-9.12, 3.73, 42.37], [-8.22, 1.19, 42.37], [-5.87, 0.36, 41.08], [-6.76, 2.9, 41.08], [-7.5, 1.13, 40.7], [-0.43, 3.68, 40.7], [-8.94, 2.24, 39.99], [-8.4, 4.78, 39.99], [-5.14, 0.8, 39.27], [-7.5, 3.34, 39.27], [-6.77, 1.57, 38.91], [-5.86, 4.11, 38.91], [-8.22, 3.26, 37.56], [-9.13, 0.71, 37.56], [-0.43, 4.03, 37.21], [-7.49, 1.48, 37.21], [-6.58, 0.04, 36.49], [-6.05, 2.59, 36.49], [-7.49, 3.69, 35.77], [-5.14, 1.15, 35.77], [-9.13, 4.47, 35.42], [-8.22, 1.92, 35.42], [-5.86, 1.06, 34.07], [-6.77, 3.61, 34.07], [-7.5, 1.83, 33.71], [-0.42, 4.38, 33.71], [-8.94, 2.94, 33.02], [-8.41, 0.4, 33.0], [-5.13, 1.51, 32.31], [-7.51, 4.05, 32.28], [-6.75, 2.27, 31.93], [-5.87, 4.81, 31.9], [-8.22, 3.92, 30.61], [-9.13, 1.49, 30.64], [-0.39, 4.68, 30.15], [-7.5, 2.24, 30.24], [-6.62, 0.81, 29.44], [-6.11, 3.29, 29.38], [-7.48, 4.45, 28.48], [-5.09, 1.8, 29.0], [-9.05, 0.2, 28.58], [-8.37, 2.71, 28.24]], "largest_force_eV_per_A": 0.022}, "run_times": ["structure search with the learned potential PET-MAD and D3 (196 atoms): 403 s on 16 vCPUs (AMD EPYC).", "r²SCAN+rVV10 potentials and edges of a bulk crystal in our DFT code, 2 runs (8 to 10 atoms): 5 to 8 s each on 16 vCPUs (AMD EPYC).", "HSE06 band edges of a bulk crystal in our DFT code, 2 runs (8 to 10 atoms): 7 to 20 s each on 16 vCPUs (AMD EPYC, Intel Xeon).", "r²SCAN+rVV10 relaxation of a slab in our DFT code, 3 runs (96 to 196 atoms): 45 to 371 s each on 16 vCPUs (AMD EPYC).", "r²SCAN+rVV10 single point of a slab in our DFT code, 3 runs (96 to 196 atoms): 30 to 123 s each on 16 vCPUs (AMD EPYC)."]}